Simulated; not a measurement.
{"title": "Diffusion of V through ε-TaN, as an interstitial", "series": ["Guests in ε-TaN, between the sites", "V in conducting nitrides, between the sites"], "method": "Plane-wave PAW DFT in our DFT code, in a neutral periodic cell of the ideal crystal, of fixed size, at 0 K, with no zero-point energy or spin–orbit coupling. The learned potential PET-OMat-S 1.0 proposed starting structures, and gives none of the values. r²SCAN relaxed them with quicker settings: a 2×2×2 k-mesh, a smearing of 0.2 eV, coarser grids, larger cores for a host's late metals, and plane waves that fade out around 390 eV. r²SCAN's energies are single points at those structures, on a 5×4×4 mesh (interpolated from a coarser one) with that cutoff at 510 eV and a search for lower electronic and magnetic states, and are extrapolated from a smearing of 0.1 eV to none. PBEsol, RPBE and optB86b-vdW gave single points on the coarse mesh, with spin only where r²SCAN has moments and with those structures stretched to each one's own lattice, and take r²SCAN's correction for the mesh. Tantalum has 13 valence electrons.", "search": "The potential found 17 forms and tried 86 paths between them. r²SCAN then made 25 relaxations, screened the saddles that could matter by single points, and made 16 climbing-image elastic bands, from bent starts. No saddle's vibrations were calculated. The search lets the guest push out a host atom that stays near, but adds no other defect to the ideal crystal. This is diffusion through the perfect lattice, while in a real film grain boundaries are often much faster.", "definitions": "The migration barrier is the highest saddle of the lowest path found on which the guest can travel without end, over the defect's lowest form. The highest saddle over the guest's own element is the solution energy plus the barrier. The guest comes from body-centred cubic V. A relaxation volume is by how much the defect would swell the crystal at a fixed shape (which the bulk modulus also assumes), and directions are on the conventional cell's three axes.", "known_errors": "Interstitials' barriers in compounds haven't been checked against measurements. In tests, a final mesh 1.6 times as dense moved 9 barriers by 0.01 eV on average (0.4% of their size, and 0.03 eV at most), and 21 vacancies' formation energies by 0.03 eV on average (1.4% of their size, and 0.13 eV at most). Cells of twice the size moved 14 barriers by 0.09 eV on average (3.0% of their size, and 0.39 eV at most), and 12 vacancies' formation energies by 0.07 eV on average (2.3% of their size, and 0.29 eV at most). VASP in our DFT code's place moved 7 barriers by 0.01 eV on average (0.3% of their size, and 0.02 eV at most), and 4 vacancies' formation energies by 0.01 eV on average (0.3% of their size, and 0.02 eV at most). The search can miss a lower path or form. Of 53 routes that a test searched again, twice as hard and with other potentials, 4 ended with a saddle or a resting form over 0.1 eV lower, and 2 with one that much higher, by up to 23% of the barrier. ", "host": {"name": "ε-TaN", "structure": "the hexagonal ε phase", "space_group": "P-62m (189)", "r²SCAN lattice constants, Å": [5.201, 5.201, 2.909], "r²SCAN bulk modulus, GPa": 324, "supercell": "270 sites, at least 14.55 Å from their images", "formation energy, eV per atom": {"r²SCAN": -1.35, "PBEsol": -1.34, "RPBE": -0.98, "optB86b-vdW": -1.34}, "r²SCAN mean Bader charges, e": {"Ta": 1.72, "N": -1.72}, "r²SCAN chemical potentials, in eV from the pure elements'": {"Ta-rich": {"Ta": 0.0, "N": -2.7}, "N-rich": {"Ta": -2.7, "N": 0.0}}}, "values": {"migration barrier, eV": {"r²SCAN": 1.34, "PBEsol": 1.26, "RPBE": 1.08, "optB86b-vdW": 1.25}, "solution energy, eV": {"r²SCAN": 7.76, "PBEsol": 7.62, "RPBE": 7.59, "optB86b-vdW": 7.43}, "highest saddle over the guest's own element, eV": {"r²SCAN": 9.1, "PBEsol": 8.88, "RPBE": 8.67, "optB86b-vdW": 8.68}, "directions": "That barrier is for travel within the (0 0 1) plane or any equivalent.", "migration barrier in all three dimensions, eV": {"r²SCAN": 1.49, "PBEsol": 1.35, "RPBE": 1.22, "optB86b-vdW": 1.47}, "agreement": "r²SCAN, PBEsol, RPBE and optB86b-vdW put the migration barrier from 1.08 to 1.34 eV, a spread of 19% of r²SCAN's value."}, "rates": {"about": "Each is log₁₀ of a rate in s⁻¹, as ν exp(−E/kT) with that functional's energy. ν is 5.4 THz, the frequency in a sine-shaped well of the limiting hop's r²SCAN height, length and mass. That leaves out the entropy and the number of equivalent hops, which can add two or more decades, and an error of 0.1 eV is 0.75 decades at 400 °C.", "one interstitial's passages over the highest saddle": {"100 °C": {"r²SCAN": -5.4, "PBEsol": -4.3, "RPBE": -1.9, "optB86b-vdW": -4.2}, "400 °C": {"r²SCAN": 2.7, "PBEsol": 3.3, "RPBE": 4.6, "optB86b-vdW": 3.4}, "800 °C": {"r²SCAN": 6.4, "PBEsol": 6.8, "RPBE": 7.6, "optB86b-vdW": 6.9}}}, "the lowest form, in r²SCAN": {"form": "The guest lies off the sites, 1.85 Å from the nearest.", "guest's nearest atoms' distances, Å": {"N": [2.2, 2.2, 2.2, 2.2, 2.5, 2.5], "Ta": [2.28, 2.28, 2.37, 2.37]}, "guest's Bader charge, e": 0.84, "guest's Bader volume, Å³": 8.7, "guest's moment, μB": 0.0, "relaxation volume, Å³": 13.1, "atoms around the guest (x y z from it, Å)": "N 0.11 -1.67 1.43; N 0.11 -1.67 -1.43; N 0.11 1.67 1.43; N 0.11 1.67 -1.43; Ta 1.38 0.00 1.82; Ta 1.38 0.00 -1.82; Ta -1.68 -1.68 0.00; Ta -1.68 1.68 0.00; N -2.05 0.00 1.44; N -2.05 0.00 -1.44; Ta 1.13 -2.96 0.00; Ta 1.13 2.96 0.00"}, "the highest saddle, in r²SCAN": {"on a hop in which": "the guest moves 1.04 Å and an atom of Ta moves 0.93 Å", "guest's nearest atoms' distances, Å": {"N": [2.07, 2.07, 2.2, 2.2, 2.61, 2.62], "Ta": [2.19, 2.41, 2.42, 2.42]}, "guest's Bader charge, e": 0.91, "guest's Bader volume, Å³": 8.3, "guest's moment, μB": 0.0, "relaxation volume, Å³": 16.6, "atoms around the guest (x y z from it, Å)": "N 0.58 1.36 -1.45; N 0.58 1.36 1.46; Ta -1.10 1.89 0.00; N -1.59 -0.46 -1.45; N -1.59 -0.46 1.45; Ta -1.21 -2.09 0.00; Ta 1.73 -0.40 -1.64; Ta 1.73 -0.40 1.64; N 0.55 -2.12 -1.44; N 0.55 -2.12 1.44; Ta 1.62 2.66 0.00; Ta -1.03 1.10 -2.90; Ta -1.03 1.10 2.90"}, "path": {"about": "Energies here are r²SCAN's with the quicker settings, over form A, which is the lowest with the final ones. These hops can be repeated without end, and each round advances the guest by 2.6 Å along [1 1 0] on average.", "forms": {"A": {"energy, eV": 0.0, "form": "The guest lies off the sites, 1.85 Å from the nearest."}, "B": {"energy, eV": 0.89, "form": "The guest lies off the sites, 1.09 Å from the nearest. Empty or shared site: Ta (1.1 Å from the guest). An atom of Ta (2.1 Å from the guest) lies off the sites, 1.99 Å from an atom of N."}, "C": {"energy, eV": 0.75, "form": "The guest lies off the sites, 1.21 Å from the nearest. Empty or shared site: Ta (1.2 Å from the guest). An atom of Ta (2.1 Å from the guest) lies off the sites, 2.06 Å from an atom of N."}}, "hops": [{"from": "A", "to": "B", "in which": "the guest moves 1.04 Å and an atom of Ta moves 0.93 Å", "top, eV": 1.28}, {"from": "B", "to": "C", "in which": "the guest moves 1.63 Å", "top, eV": 1.23}, {"from": "C", "to": "A", "in which": "the guest moves 1.03 Å", "top, eV": 0.92}]}, "run_times": ["r²SCAN relaxation of the perfect supercell, in our DFT code (270 atoms): 568 s on 16 vCPUs (AMD EPYC).", "r²SCAN single points at the full cutoff, on the fine mesh with a search for lower electronic states, and on the coarse mesh, in our DFT code (270 atoms): 63 s on one H200.", "single points in PBEsol, RPBE, optB86b-vdW, in our DFT code (270 atoms): 1,193 s on 8 vCPUs (AMD EPYC).", "relaxations of a reference crystal or molecule in each functional, in our DFT code, 8 runs (1 to 6 atoms): 5 to 84 s each on 8 vCPUs (AMD EPYC, Intel Xeon).", "a search for forms and paths with the learned potential PET-OMat-S 1.0, which only proposes structures (271 atoms): 3,083 s on 8 vCPUs (AMD EPYC).", "a stretch of the search for the lowest path, which is many r²SCAN relaxations and elastic bands, in our DFT code, 3 runs (271 atoms): 242 to 2,887 s each on one H100.", "r²SCAN single points at the full cutoff, on the fine mesh with a search for lower electronic states, and on the coarse mesh, in our DFT code, 4 runs (271 atoms): 61 to 140 s each on one H100.", "single points in PBEsol, RPBE, optB86b-vdW, in our DFT code (271 atoms): 211 s on one H100."]}